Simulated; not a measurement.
{"formula": "In3O2F5", "space_group": "Pnma", "property": "phonon spectrum", "method": {"name": "harmonic phonons by finite displacements in r²SCAN", "program": "The DFT code for the forces and phonopy 4.13 for the interpolation, with our own scripts for the force constants and sums", "known_error": "In our tests of r²SCAN on insulators without moments, the highest optical frequency at Γ, without any longitudinal shift, was typically 1.3% from the measured one (91 crystals) and the entropy at 298 K 1.2% (62), with nine in ten within about 6 and 4%, but one soft polar mode was 30% too low."}, "notes": ["The force constants are from frozen waves at 8 distinct wavevectors, on a superlattice that is at least 10 Å across.", "The LO–TO splitting is from Born charges and ε∞ found by perturbation theory with r²SCAN.", "The optical frequencies at Γ are without the shift of the longitudinal modes.", "The sums over the modes are given whether or not the crystal survives to each temperature, and leave out anharmonicity and thermal expansion.", "An instability between the calculated wavevectors could be missed, as could a weak one to a uniform strain.", "The Debye temperature is that of a Debye spectrum with the same mean frequency, and can lie far from the usual one, which rests on the sound waves.", "The dispersion's lines are in the reciprocal axes of the conventional cell, and run from Γ up to the wave that doubles the primitive cell. A point with * is interpolated, which is least sure for the lowest branches, and can make a real mode imaginary. At ζ = 0 the longitudinal modes have their shift for that direction. Only the lowest and the highest modes are listed, and … stands for the rest.", "Wavevectors q are in the reciprocal axes of the conventional cell.", "The remaining notes are on the crystal's structure and ground state.", "The gap of an oxide of Zn, Cd, In or tetravalent Sn in r²SCAN is often half the real one."], "values": {"has_imaginary_modes": false, "highest_frequency_cm-1": 628, "optical_frequencies_at_gamma_cm-1": [41, 47, 49, 64, 75, 87, 98, 98, 103, 103, 107, 108, 115, 117, 120, 125, 137, 140, 144, 146, 148, 156, 158, 160, 162, 164, 164, 165, 166, 166, 167, 168, 172, 173, 182, 193, 193, 195, 206, 206, 209, 210, 212, 218, 220, 223, 225, 232, 235, 238, 239, 239, 254, 254, 261, 261, 262, 264, 264, 265, 269, 271, 282, 283, 287, 301, 305, 305, 306, 309, 310, 313, 315, 319, 333, 337, 345, 346, 350, 352, 353, 365, 376, 380, 389, 392, 394, 395, 400, 403, 406, 407, 419, 421, 428, 455, 458, 459, 479, 492, 494, 495, 505, 505, 507, 527, 533, 537, 549, 554, 571, 595, 597, 604, 604, 626, 626], "highest_longitudinal_frequency_at_gamma_cm-1": 628, "frequencies_at_zone_boundary_cm-1": {"q = (0, 1/2, 0)": [23, 23, 26, 26, 51, 51, 65, 65, 80, 80, 105, 105, 112, 112, 114, 114, 131, 131, 140, 140, 143, 143, 148, 148, 150, 150, 160, 160, 163, 163, 166, 166, 168, 168, 179, 179, 179, 179, 194, 194, 198, 198, 211, 211, 216, 216, 218, 218, 226, 226, 231, 231, 234, 234, 250, 250, 255, 255, 263, 263, 266, 266, 268, 268, 282, 282, 288, 288, 294, 294, 306, 306, 313, 313, 318, 318, 324, 324, 343, 343, 349, 349, 355, 355, 375, 375, 389, 389, 394, 394, 404, 404, 405, 405, 419, 419, 440, 440, 461, 461, 479, 479, 494, 494, 500, 500, 506, 506, 530, 530, 552, 552, 570, 570, 596, 596, 604, 604, 626, 626], "q = (0, 0, 1/2)": [64, 64, 92, 92, 99, 99, 104, 104, 108, 108, 114, 114, 117, 117, 120, 120, 123, 123, 131, 131, 142, 142, 144, 144, 152, 152, 153, 153, 164, 164, 175, 175, 180, 180, 180, 180, 187, 187, 195, 195, 196, 196, 204, 204, 204, 204, 216, 216, 223, 223, 224, 224, 237, 237, 242, 242, 245, 245, 247, 247, 268, 268, 270, 270, 278, 278, 280, 280, 289, 289, 300, 300, 304, 304, 325, 325, 327, 327, 355, 355, 356, 356, 362, 362, 375, 375, 395, 395, 407, 407, 409, 409, 428, 428, 430, 430, 432, 432, 443, 443, 459, 459, 470, 470, 482, 482, 506, 506, 548, 548, 556, 556, 564, 564, 591, 591, 606, 606, 627, 627], "q = (0, 1/2, 1/2)": [66, 66, 92, 92, 102, 102, 102, 102, 109, 109, 111, 111, 113, 113, 125, 125, 126, 126, 129, 129, 140, 140, 144, 144, 151, 151, 156, 156, 163, 163, 174, 174, 176, 176, 186, 186, 188, 188, 193, 193, 197, 197, 203, 203, 206, 206, 218, 218, 220, 220, 224, 224, 236, 236, 243, 243, 247, 247, 250, 250, 264, 264, 269, 269, 276, 276, 280, 280, 283, 283, 301, 301, 317, 317, 323, 323, 327, 327, 348, 348, 360, 360, 368, 368, 369, 369, 395, 395, 406, 406, 411, 411, 423, 423, 432, 432, 436, 436, 442, 442, 460, 460, 467, 467, 484, 484, 505, 505, 548, 548, 555, 555, 565, 565, 591, 591, 606, 606, 627, 627], "q = (1/2, 0, 0)": [74, 74, 86, 86, 91, 91, 104, 104, 109, 109, 114, 114, 123, 123, 124, 124, 125, 125, 134, 134, 137, 137, 147, 147, 150, 150, 150, 150, 163, 163, 167, 167, 173, 173, 182, 182, 183, 183, 198, 198, 204, 204, 208, 208, 210, 210, 216, 216, 216, 216, 226, 226, 230, 230, 235, 235, 238, 238, 249, 249, 276, 276, 280, 280, 283, 283, 293, 293, 296, 296, 303, 303, 328, 328, 332, 332, 341, 341, 346, 346, 365, 365, 376, 376, 382, 382, 391, 391, 395, 395, 395, 395, 432, 432, 435, 435, 440, 440, 456, 456, 491, 491, 495, 495, 498, 498, 507, 507, 558, 558, 560, 560, 562, 562, 571, 571, 600, 600, 608, 608], "q = (1/2, 1/2, 0)": [78, 78, 78, 78, 101, 101, 101, 101, 111, 111, 111, 111, 118, 118, 118, 118, 134, 134, 134, 134, 143, 143, 143, 143, 151, 151, 151, 151, 160, 160, 160, 160, 179, 179, 179, 179, 191, 191, 191, 191, 207, 207, 207, 207, 213, 213, 213, 213, 217, 217, 217, 217, 236, 236, 236, 236, 242, 242, 242, 242, 278, 278, 278, 278, 286, 286, 286, 286, 303, 303, 303, 303, 328, 328, 328, 328, 348, 348, 348, 348, 367, 367, 367, 367, 385, 385, 385, 385, 397, 397, 397, 397, 433, 433, 433, 433, 449, 449, 449, 449, 493, 493, 493, 493, 504, 504, 504, 504, 559, 559, 559, 559, 567, 567, 567, 567, 604, 604, 604, 604], "q = (1/2, 0, 1/2)": [85, 85, 92, 92, 93, 93, 95, 95, 103, 103, 104, 104, 106, 106, 114, 114, 121, 121, 138, 138, 141, 141, 142, 142, 146, 146, 152, 152, 163, 163, 167, 167, 174, 174, 178, 178, 182, 182, 186, 186, 201, 201, 202, 202, 203, 203, 212, 212, 220, 220, 223, 223, 249, 249, 250, 250, 251, 251, 261, 261, 271, 271, 274, 274, 276, 276, 278, 278, 313, 313, 316, 316, 321, 321, 335, 335, 348, 348, 359, 359, 384, 384, 392, 392, 396, 396, 404, 404, 406, 406, 410, 410, 434, 434, 444, 444, 445, 445, 451, 451, 482, 482, 484, 484, 496, 496, 499, 499, 546, 546, 547, 547, 558, 558, 562, 562, 596, 596, 599, 599], "q = (1/2, 1/2, 1/2)": [87, 87, 87, 87, 96, 96, 96, 96, 101, 101, 101, 101, 112, 112, 112, 112, 128, 128, 128, 128, 141, 141, 141, 141, 152, 152, 152, 152, 165, 165, 165, 165, 175, 175, 175, 175, 186, 186, 186, 186, 199, 199, 199, 199, 209, 209, 209, 209, 222, 222, 222, 222, 248, 248, 248, 248, 257, 257, 257, 257, 273, 273, 273, 273, 277, 277, 277, 277, 314, 314, 314, 314, 326, 326, 326, 326, 355, 355, 355, 355, 387, 387, 387, 387, 400, 400, 400, 400, 412, 412, 412, 412, 433, 433, 433, 433, 452, 452, 452, 452, 482, 482, 482, 482, 498, 498, 498, 498, 547, 547, 547, 547, 560, 560, 560, 560, 598, 598, 598, 598]}, "dispersion_cm-1": {"(ζ, 0, 0)": {"ζ = 0": [0, 0, 0, 41, 47, 49, 64, 75, 87, 98, 98, 103, 103, 107, 108, 115, 117, "…", 604, 604, 607, 626, 626], "ζ = 1/4*": [43, 51, 71, 71, 74, 75, 87, 88, 98, 98, 102, 109, 113, 115, 117, 119, "…", 594, 595, 604, 620, 621], "ζ = 1/2": [74, 74, 86, 86, 91, 91, 104, 104, 109, 109, 114, 114, 123, 123, 124, 124, 125, 125, 134, 134, 137, 137, 147, 147, 150, 150, 150, 150, 163, 163, "…", 560, 560, 562, 562, 571, 571, 600, 600, 608, 608]}, "(0, ζ, 0)": {"ζ = 0": [0, 0, 0, 41, 47, 49, 64, 75, 87, 98, 103, 103, 107, 108, 115, 117, 120, "…", 597, 604, 604, 626, 626], "ζ = 1/4*": [11, 14, 25, 34, 40, 56, 70, 72, 74, 89, 103, 107, 109, 111, 114, "…", 597, 604, 604, 626, 626], "ζ = 1/2": [23, 23, 26, 26, 51, 51, 65, 65, 80, 80, 105, 105, 112, 112, 114, 114, 131, 131, 140, 140, 143, 143, 148, 148, 150, 150, 160, 160, 163, 163, "…", 552, 552, 570, 570, 596, 596, 604, 604, 626, 626]}, "(0, 0, ζ)": {"ζ = 0": [0, 0, 0, 41, 47, 49, 64, 75, 87, 98, 98, 103, 103, 107, 108, 115, 117, "…", 597, 604, 604, 626, 628], "ζ = 1/4*": [38, 53, 63, 68, 80, 80, 83, 88, 99, 103, 107, 114, 114, 115, 116, 122, "…", 595, 605, 606, 626, 628], "ζ = 1/2": [64, 64, 92, 92, 99, 99, 104, 104, 108, 108, 113, 113, 117, 117, 120, 120, 123, 123, 131, 131, 142, 142, 144, 144, 152, 152, 153, 153, 164, 164, "…", 556, 556, 564, 564, 591, 591, 606, 606, 627, 627]}}, "density_of_states": {"bin_width_cm-1": 40, "percent_of_modes": [0, 3, 9, 12, 11, 10, 10, 6, 7, 6, 7, 5, 5, 4, 4, 2]}, "mean_frequency_cm-1": 291, "mean_frequency_by_element_cm-1": {"In": 173, "O": 462, "F": 293}, "debye_temperature_of_the_mean_frequency_K": 558, "widest_gap_cm-1": 0, "zero_point_energy_meV_per_atom": 54.1, "vibrational_free_energy_meV_per_atom": {"50 K": 54, "100 K": 52, "200 K": 41, "298 K": 22, "600 K": -76, "1000 K": -262}, "vibrational_entropy_J_per_K_mol_atoms": {"50 K": 1.4, "100 K": 5.6, "200 K": 15.0, "298 K": 22.6, "600 K": 38.4, "1000 K": 50.7}, "isochoric_heat_capacity_J_per_K_mol_atoms": {"50 K": 3.3, "100 K": 9.6, "200 K": 17.3, "298 K": 20.7, "600 K": 23.7, "1000 K": 24.5}, "isochoric_specific_heat_at_298_K_J_per_g_K": 0.44, "mean_on_site_force_constant_N_per_m": {"In": 260, "O": 216, "F": 113}, "rms_displacement_along_one_axis_at_298_K_Å": {"In": 0.068, "O": 0.075, "F": 0.097}, "rms_displacement_along_one_axis_at_0_K_Å": {"In": 0.033, "O": 0.052, "F": 0.061}, "rms_displacement_by_axis_at_298_K_Å": {"In": {"a": 0.063, "b": 0.074, "c": 0.066}, "O": {"a": 0.069, "b": 0.078, "c": 0.076}, "F": {"a": 0.098, "b": 0.099, "c": 0.095}}}, "structure": {"cell": {"a": 5.444, "b": 16.802, "c": 5.109}, "sites": [["In", "4c", 0.2317, 0.25, 0.0481], ["In", "8d", 0.1665, 0.0961, 0.4598], ["O", "8d", 0.0443, 0.6682, 0.7979], ["F", "4c", 0.0937, 0.25, 0.6574], ["F", "8d", 0.1238, 0.5132, 0.7107], ["F", "8d", 0.1657, 0.6214, 0.3194]], "relaxed_in": "r²SCAN", "starting_structure": "a guess, made by putting other elements into another crystal's structure, and relaxing or resizing it with learned potentials"}, "ground_state": {"method": "r²SCAN", "program": "dft", "energy_above_hull_meV_per_atom": 9, "magnetic_order": "none"}, "notes_on_the_results": {"notes": ["The zone's boundary is listed only where a wave doubles the cell. The softest mode there has 73% of its kinetic energy on In and 20% on F, and moves the atoms mostly along c.", "The spectrum has no gap wider than 6 cm⁻¹."]}, "run_times": {"this_property": ["r²SCAN single point, 142 runs: from 19 s (40 atoms, 72 k-points) to 2.0 min (80 atoms, 36 k-points) on 16 vCPUs, summing to 1.9 h.", "r²SCAN DFPT permittivity and Born charges with their ground state (40 atoms, 32 k-points, further k-points of its own for the field's response): 1.9 min on 16 vCPUs (AMD EPYC).", "phonopy, phonon spectrum and thermal properties from given force constants (40 atoms): 10 s on 4 vCPUs (AMD EPYC).", "phonopy, phonon density of states from given force constants (40 atoms): 4 s on 4 vCPUs (AMD EPYC).", "phonopy, phonon dispersion from given force constants (40 atoms): 3 s on 4 vCPUs (AMD EPYC).", "Together these used 31 vCPU-hours."]}}